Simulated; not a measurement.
{"series": "Adsorption of compounds of Ru on fluorinated wurtzite ZnO(10-10), with 11.9 F per nm²", "what_changes": "the ligands", "about": "These values are gathered from the members' own records, and the series may have further members that aren't given here. A pair of members is compared in the methods that have both. The methods disagree on it if two put it in opposite orders, each by more than any stated margin, and it's otherwise too close to tell if one is within that margin. Signs are counted likewise. A percentage is null where the mean size is within the margin. Agreement between methods doesn't show that they're right.", "quantities": [{"quantity": "adsorption energy, in eV", "methods_and_checks": ["Plane-wave PAW DFT, with one adsorbate in a periodic slab's cell. A learned potential proposed the poses, r²SCAN+rVV10 relaxed the best, and the other functionals took its lowest structure, which they relaxed again on metals and left as it was elsewhere, so another form may be lower in them. Each value is for the lowest structure found in which the adsorbate stays whole, counted from the clean slab and the free adsorbate, and is negative for binding. A member that reacted in every start, or in effect in its lowest structure, is missing. Reactions weren't searched for and no barrier was calculated, so a member with no remark on a lower product may be only metastable too. Members can also differ in their cell, as each one's coverage shows, and unlike surfaces in their slab's thickness and in how fully they're ended."], "members": [{"member": "RuO4", "note": "0.7 per nm²; O bonded to the surface's Zn at 2.13 Å; counted from a metastable form of the clean slab; its class is unchecked against measurements", "r²SCAN+rVV10": -0.73, "rev-vdW-DF2": -0.22, "RPBE-D3": -0.29, "HSE06-D3": -0.32, "ωB97M-V": -0.39}, {"member": "RuCp2", "note": "0.7 per nm²; Ru bonded to the surface's Zn at 2.60 Å, with 1 Zn–O bond of the slab opened; counted from a metastable form of the clean slab; its class is unchecked against measurements", "r²SCAN+rVV10": -1.32, "rev-vdW-DF2": -1.13, "RPBE-D3": -1.22, "HSE06-D3": -1.15, "ωB97M-V": -1.26}, {"member": "Ru(EtCp)2", "note": "0.5 per nm²; Ru bonded to the surface's Zn at 2.56 Å, with 1 Zn–O bond of the slab opened; counted from a metastable form of the clean slab; its class is unchecked against measurements", "r²SCAN+rVV10": -1.72, "rev-vdW-DF2": -1.38, "RPBE-D3": -1.4, "HSE06-D3": -1.48, "ωB97M-V": -1.59}], "agreement": {"margin": 0.05, "all methods": {"on_each_member's_sign": {"agree": 3, "disagree": 0}, "on_each_pair's_order": {"agree": 3, "disagree": 0}}, "rev-vdW-DF2 against r²SCAN+rVV10": {"on_each_member's_sign": {"agree": 3, "disagree": 0}, "on_each_pair's_order": {"agree": 3, "disagree": 0}, "mean_difference": 0.347, "mean_absolute_difference_as_percent_of_the_mean_size": 27.6, "mean_absolute_difference_in_changes_between_members_as_percent_of_their_mean_size": 32.3}, "RPBE-D3 against r²SCAN+rVV10": {"on_each_member's_sign": {"agree": 3, "disagree": 0}, "on_each_pair's_order": {"agree": 3, "disagree": 0}, "mean_difference": 0.287, "mean_absolute_difference_as_percent_of_the_mean_size": 22.8, "mean_absolute_difference_in_changes_between_members_as_percent_of_their_mean_size": 34.3}, "HSE06-D3 against r²SCAN+rVV10": {"on_each_member's_sign": {"agree": 3, "disagree": 0}, "on_each_pair's_order": {"agree": 3, "disagree": 0}, "mean_difference": 0.273, "mean_absolute_difference_as_percent_of_the_mean_size": 21.8, "mean_absolute_difference_in_changes_between_members_as_percent_of_their_mean_size": 24.2}, "ωB97M-V against r²SCAN+rVV10": {"on_each_member's_sign": {"agree": 3, "disagree": 0}, "on_each_pair's_order": {"agree": 3, "disagree": 0}, "mean_difference": 0.177, "mean_absolute_difference_as_percent_of_the_mean_size": 14.1, "mean_absolute_difference_in_changes_between_members_as_percent_of_their_mean_size": 28.3}}}]}